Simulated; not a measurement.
{"series": "Adsorption of SiBr4 on α-Al₂O₃(0001)", "what_changes": "how the surface is ended", "about": "These values are gathered from the members' own records, and the series may have further members that aren't given here. A pair of members is compared in the methods that have both. The methods disagree on it if two put it in opposite orders, each by more than any stated margin, and it's otherwise too close to tell if one is within that margin. Signs are counted likewise. A percentage is null where the mean size is within the margin. Agreement between methods doesn't show that they're right.", "quantities": [{"quantity": "adsorption energy, in eV", "methods_and_checks": ["Plane-wave PAW DFT, with one adsorbate in a periodic slab's cell. A learned potential proposed the poses, r²SCAN+rVV10 relaxed the best, and the other functionals took its lowest structure, which they relaxed again on metals and left as it was elsewhere, so another form may be lower in them. Each value is for the lowest structure found in which the adsorbate stays whole, counted from the clean slab and the free adsorbate, and is negative for binding. A member that reacted in every start, or in effect in its lowest structure, is missing. Reactions weren't searched for and no barrier was calculated, so a member with no remark on a lower product may be only metastable too. Members can also differ in their cell, as each one's coverage shows, and unlike surfaces in their slab's thickness and in how fully they're ended."], "members": [{"member": "bare α-Al₂O₃(0001)", "note": "0.7 per nm²; Br partly bonded to the surface's Al at 2.91 Å; the search also met a lower product of a reaction, at -3.65 eV in r²SCAN+rVV10; its class is unchecked against measurements", "r²SCAN+rVV10": -0.81, "rev-vdW-DF2": -0.69, "RPBE-D3": -0.74, "HSE06-D3": -1.09, "ωB97M-V": -0.86}, {"member": "fluorinated α-Al₂O₃(0001), with 15.3 bridging F per nm²", "note": "0.7 per nm²; no bond to the surface; its class is unchecked against measurements", "r²SCAN+rVV10": -0.37, "rev-vdW-DF2": -0.32, "RPBE-D3": -0.4, "HSE06-D3": -0.56, "ωB97M-V": -0.41}, {"member": "hydroxylated α-Al₂O₃(0001), with 15.3 bridging OH per nm²", "note": "0.7 per nm²; hydrogen-bonded; its class is unchecked against measurements", "r²SCAN+rVV10": -0.51, "rev-vdW-DF2": -0.46, "RPBE-D3": -0.58, "HSE06-D3": -0.7, "ωB97M-V": -0.56}], "agreement": {"margin": 0.05, "all methods": {"on_each_member's_sign": {"agree": 3, "disagree": 0}, "on_each_pair's_order": {"agree": 3, "disagree": 0}}, "rev-vdW-DF2 against r²SCAN+rVV10": {"on_each_member's_sign": {"agree": 3, "disagree": 0}, "on_each_pair's_order": {"agree": 3, "disagree": 0}, "mean_difference": 0.0733, "mean_absolute_difference_as_percent_of_the_mean_size": 13.0, "mean_absolute_difference_in_changes_between_members_as_percent_of_their_mean_size": 15.9}, "RPBE-D3 against r²SCAN+rVV10": {"on_each_member's_sign": {"agree": 3, "disagree": 0}, "on_each_pair's_order": {"agree": 3, "disagree": 0}, "mean_difference": -0.01, "mean_absolute_difference_as_percent_of_the_mean_size": 10.1, "mean_absolute_difference_in_changes_between_members_as_percent_of_their_mean_size": 31.8}, "HSE06-D3 against r²SCAN+rVV10": {"on_each_member's_sign": {"agree": 3, "disagree": 0}, "on_each_pair's_order": {"agree": 3, "disagree": 0}, "mean_difference": -0.22, "mean_absolute_difference_as_percent_of_the_mean_size": 39.1, "mean_absolute_difference_in_changes_between_members_as_percent_of_their_mean_size": 20.5}, "ωB97M-V against r²SCAN+rVV10": {"on_each_member's_sign": {"agree": 3, "disagree": 0}, "on_each_pair's_order": {"agree": 3, "disagree": 0}, "mean_difference": -0.0467, "mean_absolute_difference_as_percent_of_the_mean_size": 8.3, "mean_absolute_difference_in_changes_between_members_as_percent_of_their_mean_size": 2.3}}}]}